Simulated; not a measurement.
{"property": "nucleation of a metal on a surface: a small cluster, flat against heaped", "metal": "Mg", "atoms": 5, "substrate": "W(110)", "series": ["Mg clusters on W(110), by the number of atoms", "Clusters of 5 atoms on W(110), by the metal", "Clusters of 5 Mg atoms, by the substrate"], "slab": "The slab was cut from the bulk crystal, and its lowest 48 atoms are held. Its cell has 96 atoms.", "method": "Plane-wave PAW DFT, with a dipole correction, a 3×3 k-mesh and 0.15 eV of Gaussian smearing, from which the energies are extrapolated to none. r²SCAN+rVV10 (cutoff 450 eV) chose the structures. RPBE (420 eV) and PBEsol (420 eV) relaxed those again wherever they give a value, with no wider search. Each of these has its own lattice constant. In the DFT code each final energy had a search for lower electronic states with collinear spins, which doesn't try every magnetic order. There is no spin–orbit, zero-point or thermal term, and no vibrations were calculated. The free atom is in each method's lowest state, which needn't be the real atom's.", "search": "The learned potentials PET-MAD-S v1.6.0 and PET-OMat-S v1.0.0 (with D3) relaxed 200 random, grown and altered starts, and any that split or came within 4.3 Å of its periodic image was dropped. r²SCAN+rVV10 at 450 eV on a 2×2 k-mesh shifted off Γ began to relax 18 of their low structures, and went on with 8, of which 3 had the full settings. A potential also chose some of the relaxations' steps, but every structure here ends on DFT's own forces (at most 0.06 eV/Å, or 0.08 in the other relaxed methods).", "definitions": "A cluster is heaped if an atom sits on top of others, or stands over 1.2 Å above one and clearly further from the slab, so an upright one counts. Any other is called flat, and can be tilted, puckered or even three-dimensional. Either may be a saddle. One under which a bond of the slab has parted counts apart, as reacted. Reactions, alloying and defects weren't searched for. But for their difference, the energies are of the lower of flat and heaped, and a positive binding is a gain.", "known_errors": "This method missed our own marks against measurements. In r²SCAN+rVV10, dimers' binding on metals had a median error of 47% (0.09 eV; always guessing the measured median gives 34%), too strong in 6 of 14, with the right sign in 10 of 11 changes over 0.1 eV. Lone atoms' binding, nearly all on metals, had a median error of 26% (0.53 eV; always guessing the measured median gives 15%), too strong in 21 of 26, with the right sign in 48 of 62 changes over 0.1 eV. Whether the flat cluster of six is the lower gave the observed wetting in 50 of 59 pairs, and wrongly said 'wets' in 9 and 'does not wet' in 0, while guessing that metals alone are wetted gets 50. No nitride, silica or passivated face was among these. A search of twice the effort from another seed, on 25 random pairs of this sort, ended over 0.1 eV lower for 8 of 129 structures and as much higher for 1 (by at most 1.2 eV, or 11% of that one's binding against free atoms). It found 6 forms that the first hadn't, and missed 3. With a denser mesh (and a metal one layer thicker) or a wider sheet, the binding per atom of 12 clusters of four against free atoms moved by at most 0.09 eV (2%). Heaped less flat moved by at most 0.11 eV (10% of its mean size), but for one case whose new search missed the lowest heap, by 2.0 eV.", "energies_eV": {"heaped less flat, for the whole cluster (positive if flat is lower)": {"r²SCAN+rVV10": 1.58, "RPBE": 1.21, "PBEsol": 1.46}, "binding per atom, against lone adatoms": {"r²SCAN+rVV10": 0.07, "RPBE": 0.1, "PBEsol": 0.09}, "binding of the last atom, against a lone adatom": {"r²SCAN+rVV10": 0.18, "RPBE": 0.2, "PBEsol": 0.18}, "energy per atom over the bulk metal": {"r²SCAN+rVV10": -0.68, "RPBE": -0.53, "PBEsol": -0.65}, "binding per atom, against free atoms": {"r²SCAN+rVV10": 2.5, "RPBE": 1.86, "PBEsol": 2.36}, "binding against two clusters, of 3 and 2 atoms": {"r²SCAN+rVV10": 0.2, "RPBE": 0.24, "PBEsol": 0.25}}, "agreement_on_the_sign": {"heaped less flat, for the whole cluster (positive if flat is lower)": "all 3 methods agree", "binding per atom, against lone adatoms": "all 3 methods agree"}, "structures_in_r²SCAN+rVV10": {"surface_cell_ang": [[10.95, -7.74], [7.3, 10.33]], "flat": {"shape": "planar", "raised_atoms": 0, "distances_between_neighbours_ang": [3.07, 3.07, 3.08, 3.08, 3.18, 3.26, 3.26], "each_atom's_nearest_in_the_slab_ang": ["W 2.81, W 2.82, W 3.03", "W 2.83, W 2.83, W 3.18", "W 2.77, W 2.79, W 3.13", "W 2.81, W 2.82, W 3.04", "W 2.77, W 2.79, W 3.13"], "heights_over_the_clean_slab's_highest_atom_but_H_ang": [2.32, 2.37, 2.28, 2.32, 2.28], "largest_move_of_a_slab_atom_but_H_ang": 0.08, "bader_charge_e": 5.79, "atoms'_Hirshfeld_moments_muB": [0.0, 0.0, 0.0, 0.0, 0.0], "moment_of_the_cell_muB": 0.0, "work_function_eV": 3.83, "binding_within_the_cluster_lifted_off_and_frozen_eV": 1.37, "binding_of_that_frozen_cluster_to_the_slab_eV": 11.13, "distance_to_its_periodic_image_ang": 6.1, "atoms_from_its_middle_ang": ["Mg -2.19 -0.40 0.01", "Mg 0.87 -0.61 0.06", "Mg -1.04 -3.26 -0.04", "Mg -0.36 2.20 0.01", "Mg 2.72 2.07 -0.03"], "nearest_slab_atoms_ang": ["W -1.99 -4.47 -2.34", "W 3.55 3.37 -2.34", "W 1.70 0.76 -2.27", "W -0.15 -1.85 -2.27", "W -1.06 0.75 -2.30", "W 0.81 3.37 -2.28", "W -2.91 -1.89 -2.28", "W -3.80 0.73 -2.30", "W -1.96 3.34 -2.30", "W 4.43 0.75 -2.29", "W 0.77 -4.43 -2.29", "W 2.61 -1.84 -2.30"]}, "heaped": {"shape": "three-dimensional", "raised_atoms": 1, "distances_between_neighbours_ang": [2.89, 2.89, 3.11, 3.11, 3.27, 3.27, 3.37, 3.37, 3.79], "each_atom's_nearest_in_the_slab_ang": ["W 4.72", "W 2.87, W 2.89, W 2.90", "W 2.87, W 2.89, W 2.90", "W 2.82, W 2.87, W 3.12", "W 2.82, W 2.87, W 3.12"], "heights_over_the_clean_slab's_highest_atom_but_H_ang": [4.54, 2.35, 2.35, 2.35, 2.35], "largest_move_of_a_slab_atom_but_H_ang": 0.07, "bader_charge_e": 4.0, "atoms'_Hirshfeld_moments_muB": [0.0, 0.0, 0.0, 0.0, 0.0], "moment_of_the_cell_muB": 0.0, "work_function_eV": 3.85, "binding_within_the_cluster_lifted_off_and_frozen_eV": 1.74, "binding_of_that_frozen_cluster_to_the_slab_eV": 9.19, "distance_to_its_periodic_image_ang": 8.1, "atoms_from_its_middle_ang": ["Mg 0.00 0.00 1.75", "Mg -0.92 1.65 -0.44", "Mg 0.92 -1.65 -0.44", "Mg -2.17 -1.37 -0.44", "Mg 2.17 1.37 -0.44"], "nearest_slab_atoms_ang": ["W -1.37 0.00 -2.76", "W 1.37 0.00 -2.76", "W -3.23 -2.61 -2.80", "W 3.22 2.61 -2.80", "W 0.48 2.62 -2.75", "W -0.49 -2.62 -2.75", "W 2.29 -2.61 -2.80", "W -2.29 2.61 -2.80", "W 4.10 0.00 -2.77", "W -4.10 0.00 -2.77"]}}, "lone_adatom": {"binding_against_the_free_atom_eV": {"r²SCAN+rVV10": 2.43, "RPBE": 1.76, "PBEsol": 2.27}, "in_r²SCAN+rVV10": {"each_atom's_nearest_in_the_slab_ang": ["W 2.77, W 2.78, W 3.13, W 3.14"], "heights_over_the_clean_slab's_highest_atom_but_H_ang": [2.24], "largest_move_of_a_slab_atom_but_H_ang": 0.04, "bader_charge_e": 1.18, "atoms'_Hirshfeld_moments_muB": [0.0], "moment_of_the_cell_muB": 0.0, "work_function_eV": 4.46}}, "free_atom's_unpaired_electrons": {"r²SCAN+rVV10": 0.0, "RPBE": 0.0, "PBEsol": 0.0}, "bulk_metal_cohesive_energy_eV": {"r²SCAN+rVV10": 1.82, "RPBE": 1.33, "PBEsol": 1.72}, "clean_slab_in_r²SCAN+rVV10": {"work_function_eV": 4.98}, "other_runs": "Those of the lone adatom, the clean slab and the other references are in this pair's record of two atoms, and each smaller cluster's in its own.", "run_times": ["search for a cluster's structures on the learned potential PET-MAD-S v1.6.0 (101 atoms): 278 s on 8 vCPUs (AMD EPYC).", "search for a cluster's structures on the learned potential PET-OMat-S v1.0.0 (101 atoms): 311 s on 8 vCPUs (AMD EPYC).", "r²SCAN+rVV10 points of a first look at a cluster (first steps chosen on PET-MAD-S v1.6.0, corrected to them), in the DFT code, 8 runs (101 atoms): 237 to 517 s each on 8 vCPUs (AMD EPYC 9755, Intel Xeon).", "r²SCAN+rVV10 points of a first look at a cluster (first steps chosen on PET-OMat-S v1.0.0, corrected to them), in the DFT code, 10 runs (101 atoms): 248 to 833 s each on 8 vCPUs (AMD EPYC, AMD EPYC 9755, Intel Xeon).", "r²SCAN+rVV10 points that relax a cluster (first steps chosen on PET-OMat-S v1.0.0, corrected to them), in the DFT code, 4 runs (101 atoms): 317 to 1,358 s each on 8 vCPUs (AMD EPYC, AMD EPYC 9755, Intel Xeon).", "r²SCAN+rVV10 points that relax a cluster, with the search for lower states (first steps chosen on PET-MAD-S v1.6.0, corrected to them), in the DFT code, 2 runs (101 atoms): 1,011 to 1,113 s each on 32 vCPUs (AMD EPYC 9755, Intel Xeon).", "r²SCAN+rVV10 points that relax a cluster, with the search for lower states (first steps chosen on PET-OMat-S v1.0.0, corrected to them), in the DFT code (101 atoms): 689 s on 32 vCPUs (AMD EPYC).", "RPBE points that relax a cluster, with the search for lower states (first steps chosen on PET-MAD-S v1.6.0, corrected to them), in the DFT code (101 atoms): 718 s on 32 vCPUs (Intel Xeon).", "PBEsol points that relax a cluster, with the search for lower states (first steps chosen on PET-MAD-S v1.6.0, corrected to them), in the DFT code (101 atoms): 224 s on 32 vCPUs (AMD EPYC).", "r²SCAN+rVV10 single points of a cluster lifted off its slab, with the search for lower states, in the DFT code, 2 runs (5 atoms): 99 to 228 s each on 8 vCPUs (AMD EPYC, Intel Xeon).", "RPBE points that relax a cluster, with the search for lower states (first steps chosen on PET-OMat-S v1.0.0, corrected to them), in the DFT code (101 atoms): 241 s on 32 vCPUs (AMD EPYC).", "PBEsol points that relax a cluster, with the search for lower states (first steps chosen on PET-OMat-S v1.0.0, corrected to them), in the DFT code (101 atoms): 156 s on 32 vCPUs (AMD EPYC)."]}